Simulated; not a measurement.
{"title": "Ordered monolayers of R–COOH (R = dodecyl) on bare θ-TaN(0001), ending in Ta", "method": "Plane-wave PAW DFT in VASP 6.6.1, at 0 K with no vibrations. rev-vdW-DF2 relaxed the structures, and r²SCAN+rVV10, optB88-vdW and BEEF-vdW are single points on those. The three vdW-DFs use VASP's recommended PAW datasets at 500 eV, and r²SCAN+rVV10 harder ones at 600 eV. The single points have real-space projectors, a dipole correction and on a metal a finer mesh of k-points than the relaxations. Smearing is Gaussian, of 0.15 eV on a metal and otherwise 0.03, and energies are extrapolated to none. At each density, rigid molecules with extended chains were packed from random starts, the learned potential PET-MAD-S with D3 relaxed and varied the best of those, and DFT relaxed the lowest few. The free molecule is the lowest of up to four conformers, with its chain extended. A second search on the potential began from the lowest arrangements of the heads and their protons that it had found with ethyl tails.", "known_errors": "This kind of calculation missed our marks against measured monolayers, each of which was compared at its measured density, or else at the one with the lowest energy per molecule. For 33 layers the change of work function was off by 0.5 to 0.6 eV (69 to 87%, by the functional), mostly too negative, which is about as poor as guessing one value. Only 8 of those were measured from a clean face, and there rev-vdW-DF2 was off by 0.4 eV (56%). The tilts of 22 were off by 23° (109%), mostly too large. The thicknesses of 13 were off by 18%, and the densities of 18 by 19%, both mostly too small. The energies are unchecked. A second, harder search of 55 random layers found a packing over 0.1 eV lower for 3 of them, by up to 0.3 eV (16%). It moved their changes of work function, which depend strongly on the packing, by about 0.14 eV (12%) on average, and by up to 1.6 eV. Finer k-points moved 16 layers' energies by at most 0.02 eV (0.3% on average). The layer is a perfect crystal with at most three molecules in its cell, on a flat face. So small a cell can space the heads unevenly, which overstates a layer's crowding. A real layer has disordered chains, domains and pinholes, and may rebuild the face, as thiolates do on Cu, Ag and Au by binding adatoms. The search started from the stated form of the head, with acidic protons free to move, so another form may be lower. No barrier to forming the layer, or to its falling apart, was calculated. The energies leave out the entropy that a gas loses on binding, and any solvent, so they don't by themselves say which density forms. ", "face": {"name": "bare θ-TaN(0001), ending in Ta", "made": "The slab was cut from the bulk crystal, with 7 atomic layers, and Ta outermost on both sides. The lowest 3 are held at the bulk's places. It keeps the lattice constants of r²SCAN+rVV10, and was relaxed again in each layer's own cell.", "caveat": "θ-TaN has the structure of WC, and isn't the usual hexagonal phase, ε. Barrier films are mostly cubic or amorphous.", "known_error": "The values are for the face as it was prepared, unless a doubt says otherwise."}, "molecule": {"formula": "C₁₃H₂₆O₂", "smiles": "OC(=O)CCCCCCCCCCCC", "R": "dodecyl"}, "equation": "R–COOH → RCOO* + ½ H₂", "notation": "* marks what is on the face, and a negative energy is downhill from the clean face and the gas. A tilt is from the face's normal, and the thickness runs from the clean face's highest atom to each molecule's highest, both other than H, and is averaged over the cell's molecules. The change of work function is that of the vacuum level over the face, against that under the slab.", "layers": [{"molecules_per_nm²": 5.38, "area_per_molecule_Å²": 18.6, "molecules_in_the_cell": 2, "k_points": "6×9", "energy_per_area_in_rev-vdW-DF2_eV_per_nm²": -20.0, "work_function_of_the_clean_slab_eV": {"rev-vdW-DF2": 5.32, "r²SCAN+rVV10": 5.24, "optB88-vdW": 5.26, "BEEF-vdW": 5.25}, "tilt_of_each_tail_degrees": [28, 29], "thickness_Å": 15.7, "gauche_bonds_within_the_cell's_tails": 0, "each_molecule's_bonds_to_the_face_Å": ["O–Ta 2.07, O–Ta 2.07", "O–Ta 1.99, O–Ta 2.00, C–Ta 2.42, C–Ta 2.44, C–Ta 2.48"], "packings_relaxed_with_the_potential": 236, "DFT's_other_packings_above_it_eV_per_molecule": [0.01, 0.09, 0.1], "notes_on_the_results": {"doubts": ["A carboxylate has bent over, and binds through its carbon too, with two single C–O bonds. Its dipole is unlike the upright form's."]}}, {"molecules_per_nm²": 4.48, "area_per_molecule_Å²": 22.3, "molecules_in_the_cell": 1, "k_points": "9×9", "energy_per_area_in_rev-vdW-DF2_eV_per_nm²": -18.2, "work_function_of_the_clean_slab_eV": {"rev-vdW-DF2": 5.32, "r²SCAN+rVV10": 5.25, "optB88-vdW": 5.26, "BEEF-vdW": 5.26}, "tilt_of_each_tail_degrees": [40], "thickness_Å": 13.8, "gauche_bonds_within_the_cell's_tails": 0, "packings_relaxed_with_the_potential": 222, "DFT's_other_packings_above_it_eV_per_molecule": [0.12, 0.26], "notes_on_the_results": {"doubts": ["A carboxylate has bent over, and binds through its carbon too, with two single C–O bonds. Its dipole is unlike the upright form's."]}}, {"molecules_per_nm²": 3.84, "area_per_molecule_Å²": 26.0, "molecules_in_the_cell": 2, "k_points": "4×8", "energy_per_area_in_rev-vdW-DF2_eV_per_nm²": -16.0, "work_function_of_the_clean_slab_eV": {"rev-vdW-DF2": 5.3, "r²SCAN+rVV10": 5.24, "optB88-vdW": 5.26, "BEEF-vdW": 5.25}, "tilt_of_each_tail_degrees": [45, 49], "thickness_Å": 12.5, "gauche_bonds_within_the_cell's_tails": 0, "packings_relaxed_with_the_potential": 240, "DFT's_other_packings_above_it_eV_per_molecule": [0.06, 0.17, 0.42], "notes_on_the_results": {"doubts": ["A carboxylate has bent over, and binds through its carbon too, with two single C–O bonds. Its dipole is unlike the upright form's."]}}], "between_the_densities": {"molecules_per_nm²_with_the_lowest_energy_per_molecule": {"rev-vdW-DF2": 3.84, "r²SCAN+rVV10": 3.84, "optB88-vdW": 3.84, "BEEF-vdW": 3.84}, "one_density_is_within_0.05_eV_of_the_lowest_in_every_method": true, "note": "An added molecule's energy is a small difference between two layers, which magnifies their errors several times."}, "structure_of_one_layer": {"molecules_per_nm²": 4.48, "cell_Å": [[2.537, 4.395, 0.0], [-5.075, 0.0, 0.0], [0.0, 0.0, 48.0]], "atoms_Å": ["Ta -2.54 1.47 1.00 held", "N -1.69 2.93 2.44 held", "Ta -2.54 1.47 3.88 held", "N -1.69 2.93 5.34", "Ta -2.54 1.46 6.79", "N -1.68 2.94 8.24", "Ta -2.59 1.53 9.70", "Ta 0.00 0.00 1.00 held", "N 0.85 1.47 2.44 held", "Ta 0.00 0.00 3.88 held", "N 0.85 1.47 5.33", "Ta -0.00 0.00 6.77", "N 0.85 1.49 8.23", "Ta 0.00 0.05 9.62", "Ta 0.00 2.93 1.00 held", "N -1.69 0.00 2.44 held", "Ta 0.00 2.93 3.88 held", "N -1.69 0.00 5.34", "Ta 0.00 2.93 6.79", "N -1.69 -0.01 8.22", "Ta 0.03 2.91 9.72", "O -1.78 3.09 11.06", "C -3.19 2.75 11.50", "O -3.94 3.98 11.27", "C -3.18 2.32 12.94", "C -4.57 1.98 13.49", "C -4.48 1.33 14.87", "C -5.83 1.00 15.49", "C -5.71 0.28 16.84", "C -7.06 -0.06 17.47", "C -6.92 -0.80 18.81", "C -8.26 -1.14 19.45", "C -8.11 -1.88 20.79", "C -9.44 -2.22 21.45", "C -9.29 -2.94 22.79", "C -10.63 -3.26 23.45", "H -2.53 1.43 13.00", "H -2.71 3.11 13.56", "H -5.19 2.90 13.53", "H -5.08 1.30 12.78", "H -3.91 1.99 15.56", "H -3.88 0.40 14.79", "H -6.41 0.36 14.79", "H -6.42 1.93 15.61", "H -5.12 -0.64 16.71", "H -5.13 0.91 17.53", "H -7.65 -0.68 16.77", "H -7.64 0.87 17.62", "H -6.32 -0.18 19.50", "H -6.34 -1.73 18.65", "H -8.84 -0.21 19.61", "H -8.86 -1.76 18.76", "H -7.50 -1.27 21.48", "H -7.53 -2.81 20.63", "H -10.03 -1.29 21.59", "H -10.05 -2.85 20.76", "H -8.71 -3.87 22.64", "H -8.69 -2.31 23.47", "H -10.50 -3.79 24.41", "H -11.25 -3.90 22.80", "H -11.21 -2.35 23.65"]}, "run_times": ["rev-vdW-DF2 relaxation of a molecule in VASP, with the learned potential PET-MAD-S choosing the steps, 2 runs (41 atoms): 335 to 336 s each on 32 vCPUs (AMD EPYC).", "single points of a molecule in VASP, in rev-vdW-DF2, optB88-vdW, BEEF-vdW (41 atoms): 373 s on 32 vCPUs (AMD EPYC).", "single points of a molecule in VASP, in r²SCAN+rVV10 (41 atoms): 443 s on 32 vCPUs (AMD EPYC).", "rev-vdW-DF2 relaxation of a molecule in VASP, with the learned potential PET-MAD-S choosing the steps (2 atoms): 160 s on 8 vCPUs (AMD EPYC).", "single points of a molecule in VASP, in rev-vdW-DF2, optB88-vdW, BEEF-vdW (2 atoms): 206 s on 8 vCPUs (AMD EPYC).", "single points of a molecule in VASP, in r²SCAN+rVV10 (2 atoms): 183 s on 8 vCPUs (AMD EPYC).", "search over packings with the learned potential PET-MAD-S and D3, 12 runs (55 to 129 atoms): 360 to 1,080 s each on 32 vCPUs (AMD EPYC, Intel Xeon).", "rev-vdW-DF2 relaxation in VASP, with the learned potential PET-MAD-S choosing the steps, 12 runs (61 to 129 atoms): 1,326 to 5,537 s each on 32 vCPUs (AMD EPYC, Intel Xeon).", "rev-vdW-DF2 relaxation in VASP, with the learned potential PET-MAD-S choosing the steps, 6 runs (21 to 49 atoms): 1,182 to 2,775 s each on 16 vCPUs (AMD EPYC, Intel Xeon).", "single points in VASP, in rev-vdW-DF2, optB88-vdW, BEEF-vdW, 3 runs (61 to 129 atoms): 2,791 to 3,027 s each on 32 vCPUs (AMD EPYC, Intel Xeon).", "single points in VASP, in r²SCAN+rVV10, 6 runs (21 to 129 atoms): 2,168 to 12,918 s each on 32 vCPUs (AMD EPYC, Intel Xeon).", "single points in VASP, in rev-vdW-DF2, with spin, 3 runs (61 to 129 atoms): 1,101 to 1,505 s each on 32 vCPUs (AMD EPYC).", "single points in VASP, in rev-vdW-DF2, optB88-vdW, BEEF-vdW, 3 runs (21 to 49 atoms): 1,766 to 5,319 s each on 16 vCPUs (AMD EPYC, Intel Xeon).", "search over packings with the learned potential PET-MAD-S and D3, 6 runs (31 to 61 atoms): 143 to 465 s each on 16 vCPUs (AMD EPYC, Intel Xeon)."]}